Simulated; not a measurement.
{"material": "P-42₁c Pd₄S(001) on R-3c Ga₂O₃(01-12)", "family": "metals on semiconductors and insulators", "design": {"substrate": "Ga2O3 R-3c", "film": "Pd4S", "fit": 1}, "method": "One abrupt interface between two stoichiometric slabs in vacuum, at 0 K, with the film strained to the substrate. Indices are on the axes of each space group's standard setting. Each crystal was relaxed beforehand in r²SCAN+rVV10 in VASP. The learned potential PET-MAD ranked its faces and endings, and with D3 chose the arrangement, and but for magnetic metals and some other magnets set the film's thinning and inner displacements and each slab's far face, which DFT holds as they are. r²SCAN+rVV10 in our DFT code (PAW, 480 eV, dipole correction) relaxed up to 6 Å on each side of the interface, and the same atoms of each slab alone, for up to three pairs of endings. The values are those of the pair with the highest work of separation less the cost of its two cuts, which is the potential's less what the bare slabs gain in DFT. Band edges are those of the unstrained bulk crystals in HSE06, plus any spin–orbit shift from r²SCAN in VASP, lined up by the atoms' potentials in each slab's middle, and followed to the interface along any field there.", "check_against_measurements": {"summary": "The barriers were compared with published measurements on 249 pairs, whatever face was measured and with a pair's two barriers related by its measured gap, and were 0.45 eV off for electrons and 0.53 for holes (root mean square), with the largest misses on wide gaps. Their differences between two substrates under one metal beat predicting none, though for electrons only narrowly without the gaps of over 5 eV, but those between two metals on one substrate didn't: they were 0.44 eV off against 0.38, though 70% of those measured at 0.2 eV or more had the right sign. The works were compared with those of 62 pairs, mostly from liquid drops on ceramics or glass and then raised by 28% (the median by which the solid metals' calculated surface energies exceed their liquids' measured surface tensions), and were 0.76 J/m² too high on average, most of all on nitrides, SiC and diamond, and their differences were worse than predicting none (1.04 against 0.54 J/m²). The dipole is unchecked. Where two metals' barriers were calculated to differ by 0.65 eV or more, the measured difference was typically a third of that, so a ranking of metals is the calculation's, and may not hold in real contacts. The 25 electron barriers that were calculated at 0.6 eV or less, with 1.5 eV or more for holes, were 0.5 eV too low on average. About a fifth of the library was added after this comparison: most of its magnets, ordered alloys and semimetals, every crystal of over 24 atoms, and those with Pr, Nd or a noble gas. Eleven electron barriers with those metals, seven of them Cr's, were then 0.77 eV off, or 0.43 without Cr on BN, which was 2.2 eV too low. Three more were stopped unfinished.", "properties": {"electron barrier": {"bar": "missed, with an error in a change of substrate of 0.63 eV, against a bar of 0.40 and 1.31 for predicting no change", "least_change_taken_as_resolved": "0.65 eV"}, "hole barrier": {"bar": "missed, with an error in a change of substrate of 0.80 eV, against a bar of 0.40 and 1.71 for predicting no change", "least_change_taken_as_resolved": "0.8 eV"}}, "failed": {"a barrier's change between two metals on one substrate": "an error of 0.44 eV, against a bar of 0.40 and 0.38 for predicting no change", "work of separation": "an error in a change of 1.04 J/m², against a bar of 0.45 and 0.54 for predicting no change"}}, "known_limit": "Against measurements of liquid metals on crystals with a gap, this method's works of separation did worse than predicting no change. They are those of ideal, clean faces, and can be many times the measured ones, above all on diamond, SiC and nitrides. Our DFT code often warns that a k-mesh, which is shifted off Γ, lacks the crystal's symmetry. For 107 bulk crystals with that warning, the HSE06 gaps were within 0.1 eV of VASP's. Its effect on the slabs is untested.", "warnings": ["Nothing tests how far the two crystals would react in time, or whether this interface could be grown. Other faces, endings or oxygen contents can give very different values."], "substrate": {"formula": "Ga2O3", "space_group": "R-3c", "lattice_lengths_A": [4.985, 4.985, 13.421], "face": "(01-12)", "cells_in_the_ending": 1, "outer_planes_before_relaxing": "O₂, Ga₂ at 0.3 Å, O₂ at 1.1 Å, Ga₂ at 1.9 Å", "on_the_relaxed_bare_face": "each element's outermost atom lies at a depth of 0.0 Å for O and 0.4 Å for Ga", "hse06_gap_eV": 4.63, "r2scan_rvv10_gap_without_spin_orbit_coupling_eV": 3.53, "spin_orbit_coupling_included": true, "bare_ionisation_energy_eV": 8.15, "bare_electron_affinity_eV": 3.51}, "film": {"formula": "Pd4S", "space_group": "P-42_1c", "lattice_lengths_A": [5.136, 5.136, 5.599], "face": "(001)", "cells_in_the_ending": 1, "outer_planes_before_relaxing": "Pd₂, Pd₂ at 1.0 Å, S at 1.9 Å, Pd₂ at 2.8 Å", "on_the_relaxed_bare_face": "each element's outermost atom lies at a depth of 0.0 Å for Pd and 1.6 Å for S", "note": "The lattice lengths are the unstrained crystal's, and the bare levels the strained film's.", "bare_work_function_eV": 4.71}, "fit": "1 cell of Pd₄S(001) on 1 of Ga₂O₃(01-12), with [100] along [2-1-10], in 26.5 Å² and 75 atoms; the film is strained by +3.6% and −2.9% in the plane and +0.1% along its normal", "values": {"electron_barrier_eV": 1.59, "hole_barrier_eV": 3.05, "work_of_separation_J_per_m2": 1.85, "shortest_distance_across_A": 2.13, "interface_dipole_eV": -0.39}, "standard_errors": {}, "definitions": {"electron_barrier_eV": "The substrate's conduction edge less the Fermi level.", "hole_barrier_eV": "The Fermi level less the substrate's valence edge.", "work_of_separation_J_per_m2": "The energy to part the interface into two relaxed slabs, with the film still strained.", "shortest_distance_across_A": "The shortest distance between an atom of the substrate and one of the film.", "interface_dipole_eV": "How far joining raises the film's levels against the substrate's, from where a common vacuum level puts them."}, "search": ["the learned potential PET-MAD, with D3's dispersion, relaxed 30 placings of 3 pairs of endings, and has a work of separation of 1.97 J/m² for this one", "Ga₂O₃ ends, before relaxing and in one cell of its face, in O₂, Ga₂ at 0.3 Å, O₂ at 1.1 Å, Ga₂ at 1.9 Å", "Pd₄S ends, before relaxing and in one cell of its face, in Pd₂, Pd₂ at 1.0 Å, S at 1.9 Å, Pd₂ at 2.8 Å"], "other_endings": ["in the same DFT with Pd₄S ending in Pd₂, S at 0.9 Å, Pd₂ at 1.8 Å, Pd₂ at 2.8 Å, which ranks 0.50 J/m² behind: electron barrier 1.46 eV, hole barrier 3.17 eV, dipole +0.01 eV and work of separation 1.43 J/m², with a bare work function of 4.98 eV for Pd₄S and Pd–O nearest across (its joined cell's furthest atom, of S, moved 0.79 Å)", "in the same DFT with Pd₄S ending in S, Pd₂ at 0.9 Å, Pd₂ at 1.9 Å, S at 2.8 Å, which ranks 0.62 J/m² behind: electron barrier 1.15 eV, hole barrier 3.49 eV, dipole +0.66 eV and work of separation 1.20 J/m², with a bare work function of 5.33 eV for Pd₄S and Pd–O nearest across (its joined cell's furthest atom, of S, moved 0.58 Å)"], "bonding": "shortest distance across 2.13 Å (Pd–O, the film's atom first); contacts within 1.17 times their covalent radii and 0.7 Å of both atoms' shortest: Pd–O 7.5 per nm² at 2.13–2.21 Å, Pd–Ga 11.3 per nm² at 2.67–2.94 Å", "structure": {"cell_A": [[4.985, 0.0, 0.0], [0.0, 5.32, 0.0], [0.0, 0.0, 44.8]], "symbols": "O O Ga Ga O O Ga Ga O O O O Ga Ga O O Ga Ga O O O O Ga Ga O O Ga Ga O O O O Ga Ga O O Ga Ga O O O O Ga Ga O O Ga Ga O O S Pd Pd Pd Pd S Pd Pd Pd Pd S Pd Pd Pd Pd S Pd Pd Pd Pd S Pd Pd Pd Pd", "substrate_atoms": 50, "positions_from_the_learned_potential_A": [[0.73, 3.52, 6.84], [1.76, 0.87, 6.84], [2.32, 2.64, 7.26], [0.18, 5.3, 7.26], [4.03, 1.43, 7.82], [3.45, 4.09, 7.82], [4.94, 2.93, 8.64], [2.54, 0.27, 8.64], [1.71, 2.19, 9.07], [0.78, 4.85, 9.07], [3.26, 0.43, 10.42], [4.22, 3.09, 10.42], [0.0, 4.99, 10.79], [2.49, 2.33, 10.79], [1.51, 3.79, 11.55], [0.98, 1.13, 11.55], [2.49, 5.26, 12.31], [4.99, 2.6, 12.31], [4.23, 4.5, 12.65], [3.25, 1.84, 12.65], [0.76, 2.76, 14.08], [1.74, 0.1, 14.08], [2.49, 2.0, 14.42], [4.99, 4.66, 14.42], [4.01, 0.81, 15.18], [3.47, 3.47, 15.18], [4.99, 2.28, 15.94], [2.49, 4.94, 15.94], [1.74, 1.52, 16.28], [0.76, 4.18, 16.28], [3.25, 5.1, 17.71], [4.23, 2.44, 17.71], [4.99, 4.33, 18.05], [2.49, 1.67, 18.05], [1.51, 3.14, 18.81], [0.98, 0.48, 18.81], [2.49, 4.61, 19.56], [4.98, 1.95, 19.56], [4.22, 3.85, 19.92], [3.25, 1.19, 19.92], [0.74, 2.09, 21.32], [1.75, 4.75, 21.33], [2.48, 1.36, 21.66], [0.01, 4.01, 21.66], [4.02, 0.14, 22.48], [3.46, 2.81, 22.5], [0.05, 1.65, 23.21], [2.47, 4.33, 23.21], [1.75, 0.84, 23.49], [0.76, 3.48, 23.47], [4.01, 0.2, 37.96], [2.24, 4.36, 37.15], [0.79, 1.36, 37.15], [3.24, 1.71, 36.31], [4.78, 4.01, 36.31], [1.52, 2.87, 35.26], [0.32, 0.95, 34.46], [2.71, 4.77, 34.46], [0.2, 3.64, 33.41], [2.84, 2.09, 33.42], [4.02, 0.21, 32.6], [2.29, 4.31, 31.68], [0.76, 1.42, 31.68], [3.26, 1.66, 30.63], [4.78, 4.07, 30.63], [1.54, 2.87, 29.7], [0.36, 1.0, 28.91], [2.7, 4.77, 28.89], [0.2, 3.69, 27.89], [2.85, 2.1, 27.83], [3.97, 0.17, 26.9], [2.22, 4.18, 26.07], [0.64, 1.64, 26.16], [3.15, 1.51, 25.1], [4.73, 4.27, 25.15]], "relaxed_positions_A": [[0.73, 3.52, 6.84], [1.76, 0.87, 6.84], [2.32, 2.64, 7.26], [0.18, 5.3, 7.26], [4.03, 1.43, 7.82], [3.45, 4.09, 7.82], [4.94, 2.93, 8.64], [2.54, 0.27, 8.64], [1.71, 2.19, 9.07], [0.78, 4.85, 9.07], [3.26, 0.43, 10.42], [4.22, 3.09, 10.42], [0.0, 4.99, 10.79], [2.49, 2.33, 10.79], [1.51, 3.79, 11.55], [0.98, 1.13, 11.55], [2.49, 5.26, 12.31], [4.99, 2.6, 12.31], [4.23, 4.5, 12.65], [3.25, 1.84, 12.65], [0.76, 2.76, 14.08], [1.74, 0.1, 14.08], [2.49, 2.0, 14.42], [4.99, 4.66, 14.42], [4.01, 0.81, 15.18], [3.47, 3.47, 15.18], [4.99, 2.28, 15.94], [2.49, 4.94, 15.94], [1.74, 1.52, 16.28], [0.76, 4.18, 16.28], [3.25, 5.1, 17.71], [4.23, 2.44, 17.71], [4.99, 4.33, 18.05], [2.49, 1.67, 18.05], [1.51, 3.14, 18.8], [0.98, 0.48, 18.8], [2.5, 4.61, 19.57], [4.98, 1.95, 19.56], [4.23, 3.85, 19.91], [3.25, 1.2, 19.92], [0.74, 2.1, 21.31], [1.75, 4.76, 21.31], [2.48, 1.36, 21.66], [0.02, 4.0, 21.66], [4.02, 0.15, 22.47], [3.47, 2.82, 22.49], [0.03, 1.65, 23.25], [2.48, 4.33, 23.22], [1.75, 0.84, 23.46], [0.78, 3.49, 23.47], [4.02, 0.19, 37.98], [2.24, 4.36, 37.17], [0.8, 1.35, 37.17], [3.25, 1.7, 36.33], [4.78, 4.0, 36.32], [1.53, 2.86, 35.27], [0.33, 0.95, 34.47], [2.72, 4.77, 34.47], [0.21, 3.63, 33.43], [2.85, 2.09, 33.43], [4.02, 0.2, 32.62], [2.3, 4.31, 31.7], [0.77, 1.41, 31.7], [3.27, 1.66, 30.65], [4.79, 4.06, 30.64], [1.53, 2.84, 29.72], [0.34, 0.97, 28.91], [2.7, 4.74, 28.9], [0.2, 3.66, 27.9], [2.83, 2.07, 27.84], [4.0, 0.17, 26.96], [2.27, 4.16, 26.08], [0.6, 1.63, 26.13], [3.11, 1.45, 25.1], [4.77, 4.31, 25.17]], "largest_force_eV_per_A": 0.026}, "run_times": ["structure search with the learned potential PET-MAD and D3 (75 atoms): 199 s on 16 vCPUs (Intel Xeon).", "r²SCAN+rVV10 potentials and edges of a bulk crystal in our DFT code (10 atoms): 5 s on 16 vCPUs (AMD EPYC).", "HSE06 band edges of a bulk crystal in our DFT code (10 atoms): 7 s on 16 vCPUs (AMD EPYC).", "r²SCAN+rVV10 relaxation of a slab in our DFT code, 7 runs (25 to 75 atoms): 36 to 289 s each on 16 vCPUs (AMD EPYC, Intel Xeon).", "r²SCAN+rVV10 single point of a slab in our DFT code, 7 runs (25 to 75 atoms): 24 to 229 s each on 16 vCPUs (AMD EPYC)."]}